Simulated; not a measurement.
{"property": "ideal tensile strength", "host": "CoAl", "host_structure": "B2", "load": "tension along [1 1 1]", "series": ["Ideal strengths of B2 CoAl", "The ideal strength of B2 crystals in tension along [1 1 1]"], "definition": "The crystal is stretched along [1 1 1], which is z, with its atoms and the other five stresses relaxed. The x axis is along [1 -1 0]. The ideal strength is the first peak of the true stress against the engineering strain, along a path that keeps the cell's periodicity and the symmetry that the load leaves. It is an upper bound for a crystal with no defects, and real ones usually fail far below it.", "method": "r²SCAN, PBEsol and RPBE each relaxed the crystal and followed its own path, in VASP 6.6.1 (a patched build), in a cell of 2 atoms with 6,750 k-points and Methfessel–Paxton smearing of 0.2 eV. All values are from plane waves to 600 eV and the PAW datasets Co_sv_GW and Al. Stresses were corrected for the basis's Pulay stress. An optimiser of ours relaxed whatever the load's symmetry leaves free, until what was left should change the stress by about 1% or 0.02 GPa, though a point, even the peak, can be some 6% high where the crystal is about to give way. The highest point was then nudged, within that symmetry, and relaxed again more tightly. A fall of under 2% or 0.12 GPa isn't counted as a peak. The peak is the highest calculated point, so its strain can be off by half a step, and its stress can be about 2% low. The runs had no spin. r²SCAN's path was tested near its highest stress, and further back if it was unstable there. The test took the phonons by finite displacements (Phonopy), at the 16 wavevectors of a supercell of 32 atoms with 200 k-points, and long waves in every direction from the elastic constants under that stress. It misses instabilities at other wavevectors, and any that has healed by that strain. Wavevectors are in the conventional cell's reciprocal vectors. There is no spin–orbit coupling, zero-point motion or temperature.", "known_errors": "On the cases calculated so far, the main method missed its check against published measurements, most of them taken from abstracts or at second hand: the limit in tension should be at least the strength of the best whiskers, nanowires and sheets, and was 2.4 times that at the median of 31 axes. But it was over 10% below in 5, mostly fcc metals along [1 1 0], whose measurements are themselves doubtful. Over all, the order was right in 84% of the pairs whose measurements differ by over 30%. In a sample of cases, a finer k-mesh with less smearing moved most peaks by under 1%, but several metals' by up to 7%. Where a curve pauses, the mesh can also decide whether that pause counts as the first peak, and so change the value severalfold. Single points in a second code, our DFT code, on the same structures gave most peak stresses within 2%, and all over 1 GPa within 6%. A metal's first slope is less certain than its peak. ", "doubts": ["Some of these results are doubtful; see the notes after them."], "peak_stress_GPa": {"r2SCAN": 33.5, "PBEsol": 29.7, "RPBE": 25.9}, "agreement": "The methods span 7.6 GPa, or 26% of their mean size.", "strain_at_the_peak_percent": {"r2SCAN": 25.0, "PBEsol": 25.0, "RPBE": 25.0}, "how_the_path_ends": {"r2SCAN, PBEsol and RPBE": "The stress passes through a smooth peak."}, "earlier_instability": "In r²SCAN no tested phonon or long wave is clearly unstable at a strain of 20.0%, where the stress is 98% of its highest.", "peak_stress_over_modulus_under_this_load_r2SCAN": 0.086, "unstrained_crystal": {"space_group": "Pm-3m (221)", "conventional_cell_to_which_the_indices_refer": {"r2SCAN": {"a_ang": 2.82}, "PBEsol": {"a_ang": 2.824}, "RPBE": {"a_ang": 2.873}}, "modulus_under_this_load_from_the_elastic_constants_r2SCAN_GPa": 388, "the_same_from_a_parabola_through_the_path's_first_three_points_r2SCAN_GPa": 387, "structure_r2SCAN": {"cell_ang": [[1.994, 1.151, 1.628], [-1.994, 1.151, 1.628], [0.0, -2.302, 1.628]], "atoms_ang": ["Co 0.000 0.000 0.000", "Al 0.000 0.000 2.442"]}}, "path_r2SCAN": {"columns": ["strain_percent", "stress_GPa", "energy_meV_per_atom", "volume_change_percent", "strain_along_x_percent", "strain_along_y_percent", "the_Co–Al_bond_that_stretches_most_ang"], "rows": ["0.0 | 0.0 | 0.0 | 0.0 | 0.0 | 0.0 | 2.442", "1.0 | 3.71 | 1.2 | 0.6 | -0.2 | -0.2 | 2.466", "2.5 | 8.68 | 7.7 | 1.6 | -0.4 | -0.4 | 2.503", "5.0 | 15.6 | 28.7 | 3.2 | -0.9 | -0.9 | 2.564", "7.5 | 21.0 | 60.0 | 4.7 | -1.3 | -1.3 | 2.625", "10.0 | 25.1 | 99.1 | 6.2 | -1.8 | -1.8 | 2.686", "12.5 | 28.1 | 143.8 | 7.6 | -2.2 | -2.2 | 2.747", "15.0 | 30.3 | 192.4 | 9.0 | -2.6 | -2.6 | 2.808", "17.5 | 31.8 | 243.6 | 10.4 | -3.1 | -3.1 | 2.869", "20.0 | 32.8 | 296.3 | 11.7 | -3.5 | -3.5 | 2.93", "22.5 | 33.3 | 349.7 | 13.0 | -4.0 | -4.0 | 2.991", "25.0 | 33.5 | 403.3 | 14.2 | -4.4 | -4.4 | 3.052", "27.5 | 33.5 | 456.4 | 15.5 | -4.8 | -4.8 | 3.114", "30.0 | 33.2 | 508.9 | 16.6 | -5.3 | -5.3 | 3.175", "32.5 | 32.6 | 560.1 | 17.7 | -5.7 | -5.7 | 3.236"]}, "tests_of_stability_r2SCAN": {"columns": ["strain_percent", "lowest_phonon", "stiffness_of_the_softest_long_wave_GPa"], "rows": ["20.0 | 2.19 THz at q = (0, 0.5, 0.5) | 20.2"]}, "path_PBEsol_strain_percent_and_stress_GPa": "0.0 -0.01; 1.0 3.45; 2.5 8.05; 5.0 14.3; 7.5 19.2; 10.0 22.9; 12.5 25.5; 15.0 27.3; 17.5 28.4; 20.0 29.1; 22.5 29.5; 25.0 29.7; 27.5 29.5; 30.0 29.1; 32.5 28.5", "path_RPBE_strain_percent_and_stress_GPa": "0.0 0.05; 1.0 3.07; 2.5 7.14; 5.0 12.7; 7.5 17.0; 10.0 20.1; 12.5 22.5; 15.0 24.0; 17.5 24.9; 20.0 25.5; 22.5 25.8; 25.0 25.9; 27.5 25.8; 30.0 25.5; 32.5 24.9", "at_the_highest_stress_r2SCAN": {"space_group": "R-3m (166)", "stresses_xx_yy_zz_yz_xz_xy_GPa_tension_positive": [-0.01, -0.01, 33.5, 0.0, 0.0, 0.0], "bonds_in_the_cell_with_their_lengths_unstrained_and_here_ang": ["2 Co–Al: 2.44 to 3.05", "3 Co–Co: 2.82 to 3.00", "3 Al–Al: 2.82 to 3.00", "6 Co–Al: 2.44 to 2.42"], "structure": {"cell_ang": [[1.906, 1.101, 2.035], [-1.906, 1.101, 2.035], [0.0, -2.201, 2.035]], "atoms_ang": ["Co 0.000 0.000 0.000", "Al 0.000 0.000 3.052"]}}, "notes_on_the_results": {"doubts": ["At the highest stress, r²SCAN has a state with moments of up to 0.75 μB that is 18.8 meV an atom lower. On the same structure its stress is about 30.4 GPa, against 33.5 without spin.", "That order isn't included."]}, "run_times": ["r²SCAN relaxation of the crystal, in VASP (2 atoms): 185 s on 16 vCPUs (Intel Xeon).", "r²SCAN relaxations along the path, in VASP (2 atoms): 576 s on 16 vCPUs (AMD EPYC).", "r²SCAN single point at the peak, and a trial of moments, in VASP (2 atoms): 173 s on 16 vCPUs (AMD EPYC).", "r²SCAN phonons and stiffness of the unstrained crystal, in VASP (32 atoms): 1,684 s on 32 vCPUs (AMD EPYC).", "r²SCAN phonons and stiffness of the strained crystal, in VASP (32 atoms): 6,378 s on 32 vCPUs (AMD EPYC).", "PBEsol relaxation of the crystal, in VASP (2 atoms): 27 s on 16 vCPUs (Intel Xeon).", "PBEsol relaxations along the path, in VASP (2 atoms): 308 s on 16 vCPUs (AMD EPYC).", "RPBE relaxation of the crystal, in VASP (2 atoms): 32 s on 16 vCPUs (Intel Xeon).", "RPBE relaxations along the path, in VASP (2 atoms): 292 s on 16 vCPUs (AMD EPYC)."]}